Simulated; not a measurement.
{"material": "R3m BaTiO₃(11-20) on Pnma SnS(100)", "family": "junctions of semiconductors and insulators", "design": {"substrate": "SnS", "film": "BaTiO3 R3m", "fit": 1}, "method": "One abrupt interface between two stoichiometric slabs in vacuum, at 0 K, with the film strained to the substrate. Indices are on the axes of each space group's standard setting. Each crystal was relaxed beforehand in r²SCAN+rVV10 in VASP. The learned potential PET-MAD ranked its faces and endings, and with D3 chose the arrangement, and but for magnetic metals and some other magnets set the film's thinning and inner displacements and each slab's far face, which DFT holds as they are. r²SCAN+rVV10 in our DFT code (PAW, 480 eV, dipole correction) relaxed up to 6 Å on each side of the interface, and the same atoms of each slab alone, for up to three pairs of endings. The values are those of the pair with the highest work of separation less the cost of its two cuts, which is the potential's less what the bare slabs gain in DFT. Band edges are those of the unstrained bulk crystals in HSE06, plus any spin–orbit shift, lined up by the atoms' potentials in each slab's middle, and followed to the interface along any field there. The spin–orbit shifts of SnS and BaTiO₃ are from r²SCAN in VASP.", "check_against_measurements": {"summary": "The valence offsets were compared with published measurements on 103 pairs, whatever face was measured, and the conduction offsets on 40, many of them derived from measured gaps. They were 0.91 and 0.93 eV off (root mean square). Half of the valence offsets were within 0.38 eV, but 19 missed by over 1 eV, and the worst by 3.9 eV. Sorted afterwards, those with a face that is said to be made neutral by a partly filled plane, or with a warning of a field, did no better than predicting no change, and those with a gap of over 6 eV were about 1.2 eV off. The work and the dipole are unchecked. About a fifth of the library was added after this comparison: most of its magnets, ordered alloys and semimetals, every crystal of over 24 atoms, and those with Pr, Nd or a noble gas.", "properties": {"valence offset": {"bar": "missed, with a mean error in a change of 0.92 eV, against a bar of 0.35 and 1.76 for predicting no change", "least_change_taken_as_resolved": "0.95 eV"}, "conduction offset": {"bar": "missed, with a mean error in a change of 0.70 eV, against a bar of 0.35 and 1.42 for predicting no change", "least_change_taken_as_resolved": "0.95 eV"}}}, "warnings": ["Nothing tests how far the two crystals would react in time, or whether this interface could be grown. Other faces, endings or oxygen contents can give very different values."], "caution": "Some of these results are doubtful; see the notes after them.", "substrate": {"formula": "SnS", "space_group": "Pnma", "lattice_lengths_A": [11.164, 3.962, 4.426], "face": "(100)", "cells_in_the_ending": 1, "outer_planes_before_relaxing": "Sn, S at 0.3 Å, S at 2.6 Å, Sn at 2.9 Å", "on_the_relaxed_bare_face": "each element's outermost atom lies at a depth of 0.0 Å for Sn and 0.4 Å for S", "hse06_gap_eV": 1.13, "r2scan_rvv10_gap_without_spin_orbit_coupling_eV": 1.05, "spin_orbit_coupling_included": true, "bare_ionisation_energy_eV": 4.7, "bare_electron_affinity_eV": 3.57}, "film": {"formula": "BaTiO3", "space_group": "R3m", "lattice_lengths_A": [5.654, 5.654, 6.944], "face": "(11-20)", "cells_in_the_ending": 1, "outer_planes_before_relaxing": "O, BaTiO at 1.4 Å, O₂ at 2.8 Å (the cut goes through a plane of O₂, and leaves it partly filled, with O)", "on_the_relaxed_bare_face": "each element's outermost atom lies at a depth of 0.0 Å for O, 1.1 Å for Ba and 1.2 Å for Ti", "note": "The lattice lengths are the unstrained crystal's, and the bare levels the strained film's.", "hse06_gap_eV": 3.67, "r2scan_rvv10_gap_without_spin_orbit_coupling_eV": 2.6, "spin_orbit_coupling_included": true, "bare_ionisation_energy_eV": 6.95, "bare_electron_affinity_eV": 3.28}, "fit": "3 cells of BaTiO₃(11-20) on 4 of SnS(100), with [1-10-1] along [010], in 70.1 Å² and 169 atoms; the film is strained by +4.2% and −1.0% in the plane and +0.7% along its normal", "values": {"valence_offset_eV": -2.8, "conduction_offset_eV": -0.27, "work_of_separation_J_per_m2": 0.49, "shortest_distance_across_A": 2.37, "interface_dipole_eV": -0.55, "alignment": "staggered (type II), with the lower conduction edge in BaTiO₃ and the higher valence edge in SnS"}, "standard_errors": {}, "definitions": {"valence_offset_eV": "The film's valence edge less the substrate's.", "conduction_offset_eV": "The film's conduction edge less the substrate's.", "work_of_separation_J_per_m2": "The energy to part the interface into two relaxed slabs, with the film still strained.", "shortest_distance_across_A": "The shortest distance between an atom of the substrate and one of the film.", "interface_dipole_eV": "How far joining raises the film's levels against the substrate's, from where a common vacuum level puts them."}, "search": ["the learned potential PET-MAD, with D3's dispersion, relaxed 32 placings, and has a work of separation of 0.49 J/m² for this one", "SnS ends, before relaxing and in one cell of its face, in Sn, S at 0.3 Å, S at 2.6 Å, Sn at 2.9 Å", "BaTiO₃ ends, before relaxing and in one cell of its face, in O, BaTiO at 1.4 Å, O₂ at 2.8 Å (the cut goes through a plane of O₂, and leaves it partly filled, with O)"], "other_endings": [], "bonding": "shortest distance across 2.37 Å (O–Sn, the film's atom first); contacts within 1.17 times their covalent radii and 0.7 Å of both atoms' shortest: O–Sn 2.9 per nm² at 2.37 Å, Ti–Sn 1.4 per nm² at 3.34 Å, Ba–S 2.9 per nm² at 3.41–3.43 Å, Ba–Sn 2.9 per nm² at 3.94 Å", "structure": {"cell_A": [[3.962, 0.0, 0.0], [0.0, 17.704, 0.0], [0.0, 0.0, 56.0]], "symbols": "Sn S S Sn Sn S S Sn Sn S S Sn Sn S S Sn Sn S S Sn Sn S S Sn Sn S S Sn Sn S S Sn Sn S S Sn Sn S S Sn Sn S S Sn Sn S S Sn Sn S S Sn Sn S S Sn Sn S S Sn Sn S S Sn O Ba Ti O O O Ba Ti O O O Ba Ti O O O Ba Ti O O O Ba Ti O O O Ba Ti O O O Ba Ti O O O Ba Ti O O O Ba Ti O O O Ba Ti O O O Ba Ti O O O Ba Ti O O O Ba Ti O O O Ba Ti O O O Ba Ti O O O Ba Ti O O O Ba Ti O O O Ba Ti O O O Ba Ti O O O Ba Ti O O O Ba Ti O O", "substrate_atoms": 64, "positions_from_the_learned_potential_A": [[2.97, 3.97, 7.34], [0.99, 2.23, 7.7], [2.96, 4.43, 9.9], [0.98, 1.74, 10.25], [2.97, 2.77, 12.95], [0.99, 0.07, 13.29], [2.97, 2.28, 15.54], [0.99, 0.56, 15.88], [2.97, 3.87, 18.53], [0.99, 2.14, 18.87], [2.97, 4.36, 21.12], [0.99, 1.66, 21.46], [2.98, 2.85, 24.33], [0.99, 0.14, 24.15], [2.98, 2.2, 27.01], [1.0, 0.36, 26.99], [2.97, 8.39, 7.34], [0.99, 6.66, 7.7], [2.96, 8.86, 9.9], [0.98, 6.16, 10.25], [2.97, 7.2, 12.95], [0.99, 4.5, 13.29], [2.97, 6.71, 15.54], [0.99, 4.98, 15.88], [2.97, 8.3, 18.53], [0.99, 6.57, 18.87], [2.97, 8.78, 21.12], [0.99, 6.08, 21.46], [2.99, 7.2, 24.39], [1.0, 4.59, 24.49], [2.99, 6.74, 26.94], [1.01, 4.99, 27.27], [2.97, 12.82, 7.34], [0.99, 11.09, 7.7], [2.96, 13.29, 9.9], [0.98, 10.59, 10.25], [2.97, 11.62, 12.95], [0.99, 8.92, 13.29], [2.97, 11.13, 15.54], [0.99, 9.41, 15.88], [2.97, 12.72, 18.53], [0.99, 11.0, 18.87], [2.97, 13.21, 21.12], [0.99, 10.51, 21.46], [2.98, 11.54, 24.17], [1.0, 8.98, 24.77], [2.98, 11.3, 26.78], [1.0, 9.68, 27.28], [2.97, 17.25, 7.34], [0.99, 15.51, 7.7], [2.96, 0.01, 9.9], [0.98, 15.02, 10.25], [2.97, 16.05, 12.95], [0.99, 13.35, 13.29], [2.97, 15.56, 15.54], [0.99, 13.83, 15.88], [2.97, 17.15, 18.53], [0.99, 15.42, 18.87], [2.97, 17.63, 21.12], [0.99, 14.93, 21.46], [2.98, 16.18, 23.92], [1.0, 13.3, 24.44], [2.98, 15.66, 26.59], [1.0, 13.97, 26.89], [0.99, 6.09, 48.66], [2.97, 7.52, 47.57], [0.99, 4.83, 47.49], [2.98, 4.36, 47.56], [1.0, 5.9, 46.03], [1.0, 2.87, 46.13], [2.96, 4.53, 44.66], [0.96, 1.7, 44.71], [2.99, 7.38, 44.7], [1.0, 2.91, 43.3], [1.0, 5.86, 43.23], [2.96, 7.51, 41.84], [0.95, 4.66, 41.84], [3.01, 4.42, 41.84], [1.0, 5.86, 40.46], [1.0, 2.91, 40.38], [2.96, 4.56, 38.99], [0.95, 1.71, 38.99], [3.01, 7.37, 38.99], [1.0, 2.91, 37.61], [1.0, 5.86, 37.53], [2.96, 7.51, 36.15], [0.95, 4.66, 36.15], [3.01, 4.42, 36.15], [1.0, 5.88, 34.78], [1.0, 2.92, 34.62], [2.96, 4.53, 33.38], [0.94, 1.67, 33.27], [3.0, 7.37, 33.27], [1.01, 2.84, 31.8], [1.0, 5.84, 32.0], [2.97, 7.49, 30.27], [0.96, 4.69, 30.65], [3.0, 4.32, 30.53], [1.01, 5.93, 29.36], [0.99, 11.99, 48.66], [2.97, 13.42, 47.57], [0.99, 10.73, 47.49], [2.98, 10.27, 47.56], [1.0, 11.8, 46.03], [1.0, 8.77, 46.13], [2.96, 10.43, 44.66], [0.96, 7.6, 44.71], [2.99, 13.28, 44.7], [1.0, 8.81, 43.3], [1.0, 11.76, 43.23], [2.96, 13.41, 41.84], [0.95, 10.56, 41.84], [3.01, 10.32, 41.84], [1.0, 11.76, 40.46], [1.0, 8.81, 40.38], [2.96, 10.46, 38.99], [0.95, 7.61, 38.99], [3.01, 13.27, 38.99], [1.0, 8.81, 37.61], [1.0, 11.76, 37.53], [2.96, 13.41, 36.15], [0.95, 10.56, 36.15], [3.01, 10.32, 36.15], [1.0, 11.79, 34.78], [1.0, 8.84, 34.62], [2.97, 10.44, 33.36], [0.94, 7.59, 33.26], [3.01, 13.29, 33.22], [1.0, 8.72, 31.8], [1.01, 11.78, 31.97], [2.98, 13.31, 30.22], [1.0, 10.59, 30.59], [2.98, 10.21, 30.53], [1.0, 11.76, 29.3], [0.99, 0.19, 48.66], [2.97, 1.62, 47.57], [0.99, 16.63, 47.49], [2.98, 16.17, 47.56], [1.0, 17.7, 46.03], [1.0, 14.67, 46.13], [2.96, 16.33, 44.66], [0.96, 13.5, 44.71], [2.99, 1.48, 44.7], [1.0, 14.71, 43.3], [1.0, 17.66, 43.23], [2.96, 1.6, 41.84], [0.95, 16.46, 41.84], [3.01, 16.23, 41.84], [1.0, 17.67, 40.46], [1.0, 14.71, 40.38], [2.96, 16.36, 38.99], [0.95, 13.51, 38.99], [3.01, 1.47, 38.99], [1.0, 14.71, 37.61], [1.0, 17.66, 37.53], [2.96, 1.6, 36.15], [0.95, 16.46, 36.15], [3.01, 16.23, 36.15], [1.0, 17.69, 34.77], [1.01, 14.74, 34.59], [2.96, 16.31, 33.34], [0.95, 13.49, 33.21], [3.01, 1.46, 33.25], [1.02, 14.66, 31.74], [1.0, 17.66, 31.93], [2.97, 1.58, 30.33], [0.95, 16.51, 30.56], [3.01, 16.14, 30.46], [1.01, 0.06, 29.27]], "relaxed_positions_A": [[2.97, 3.97, 7.34], [0.99, 2.23, 7.7], [2.96, 4.43, 9.9], [0.98, 1.74, 10.25], [2.97, 2.77, 12.95], [0.99, 0.07, 13.29], [2.97, 2.28, 15.54], [0.99, 0.56, 15.88], [2.97, 3.87, 18.53], [0.99, 2.14, 18.87], [2.97, 4.36, 21.12], [0.99, 1.66, 21.46], [2.97, 2.83, 24.31], [0.99, 0.16, 24.14], [2.97, 2.12, 26.92], [0.99, 0.3, 26.93], [2.97, 8.39, 7.34], [0.99, 6.66, 7.7], [2.96, 8.86, 9.9], [0.98, 6.16, 10.25], [2.97, 7.2, 12.95], [0.99, 4.5, 13.29], [2.97, 6.71, 15.54], [0.99, 4.98, 15.88], [2.97, 8.3, 18.53], [0.99, 6.57, 18.87], [2.97, 8.78, 21.12], [0.99, 6.08, 21.46], [2.97, 7.19, 24.44], [0.99, 4.57, 24.59], [2.97, 6.62, 26.97], [0.99, 4.9, 27.31], [2.97, 12.82, 7.34], [0.99, 11.09, 7.7], [2.96, 13.29, 9.9], [0.98, 10.59, 10.25], [2.97, 11.62, 12.95], [0.99, 8.92, 13.29], [2.97, 11.13, 15.54], [0.99, 9.41, 15.88], [2.97, 12.72, 18.53], [0.99, 11.0, 18.87], [2.97, 13.21, 21.12], [0.99, 10.51, 21.46], [2.97, 11.52, 24.17], [0.99, 8.95, 24.89], [2.97, 11.3, 26.81], [0.99, 9.73, 27.37], [2.97, 17.25, 7.34], [0.99, 15.51, 7.7], [2.96, 0.01, 9.9], [0.98, 15.02, 10.25], [2.97, 16.05, 12.95], [0.99, 13.35, 13.29], [2.97, 15.56, 15.54], [0.99, 13.83, 15.88], [2.97, 17.15, 18.53], [0.99, 15.42, 18.87], [2.97, 17.63, 21.12], [0.99, 14.93, 21.46], [2.97, 16.19, 23.86], [0.99, 13.26, 24.47], [2.97, 15.65, 26.52], [0.99, 14.0, 26.9], [0.99, 6.07, 48.65], [2.97, 7.49, 47.56], [0.99, 4.8, 47.47], [2.98, 4.34, 47.55], [1.0, 5.87, 46.02], [1.0, 2.84, 46.11], [2.96, 4.5, 44.64], [0.96, 1.67, 44.69], [2.99, 7.36, 44.69], [1.0, 2.89, 43.29], [1.0, 5.84, 43.22], [2.96, 7.48, 41.83], [0.95, 4.64, 41.83], [3.01, 4.4, 41.83], [1.0, 5.84, 40.44], [1.0, 2.88, 40.37], [2.96, 4.53, 38.98], [0.95, 1.69, 38.98], [3.01, 7.35, 38.98], [1.0, 2.89, 37.6], [1.0, 5.84, 37.52], [2.96, 7.48, 36.13], [0.95, 4.64, 36.13], [3.01, 4.4, 36.13], [1.0, 5.87, 34.79], [1.0, 2.91, 34.62], [2.97, 4.52, 33.36], [0.95, 1.67, 33.25], [3.0, 7.37, 33.28], [1.0, 2.85, 31.8], [1.0, 5.84, 32.03], [2.97, 7.53, 30.25], [0.99, 4.74, 30.63], [2.98, 4.37, 30.53], [0.99, 6.02, 29.39], [0.99, 11.97, 48.65], [2.97, 13.39, 47.56], [0.99, 10.7, 47.47], [2.98, 10.24, 47.55], [1.0, 11.77, 46.02], [1.0, 8.74, 46.11], [2.96, 10.4, 44.64], [0.96, 7.57, 44.69], [2.99, 13.26, 44.69], [1.0, 8.79, 43.29], [1.0, 11.74, 43.22], [2.96, 13.38, 41.83], [0.95, 10.54, 41.83], [3.01, 10.3, 41.83], [1.0, 11.74, 40.44], [1.0, 8.79, 40.37], [2.96, 10.43, 38.98], [0.95, 7.59, 38.98], [3.01, 13.25, 38.98], [1.0, 8.79, 37.6], [1.0, 11.74, 37.52], [2.96, 13.38, 36.13], [0.95, 10.54, 36.13], [3.01, 10.3, 36.13], [1.0, 11.77, 34.78], [1.0, 8.83, 34.63], [2.97, 10.42, 33.35], [0.95, 7.58, 33.25], [3.0, 13.29, 33.24], [1.0, 8.72, 31.81], [1.0, 11.78, 31.98], [2.97, 13.31, 30.24], [0.99, 10.6, 30.6], [2.98, 10.25, 30.56], [0.99, 11.77, 29.31], [0.99, 0.17, 48.65], [2.97, 1.59, 47.56], [0.99, 16.6, 47.47], [2.98, 16.14, 47.55], [1.0, 17.68, 46.02], [1.0, 14.64, 46.11], [2.96, 16.3, 44.64], [0.96, 13.47, 44.69], [2.99, 1.45, 44.69], [1.0, 14.69, 43.29], [1.0, 17.64, 43.22], [2.96, 1.58, 41.83], [0.95, 16.44, 41.83], [3.01, 16.2, 41.83], [1.0, 17.64, 40.44], [1.0, 14.69, 40.37], [2.96, 16.33, 38.98], [0.95, 13.49, 38.98], [3.01, 1.45, 38.98], [1.0, 14.69, 37.6], [1.0, 17.64, 37.52], [2.96, 1.58, 36.13], [0.95, 16.44, 36.13], [3.01, 16.2, 36.13], [1.0, 17.67, 34.77], [1.01, 14.73, 34.6], [2.96, 16.3, 33.32], [0.95, 13.49, 33.21], [3.0, 1.46, 33.26], [1.0, 14.65, 31.76], [1.0, 17.66, 31.94], [2.97, 1.62, 30.31], [0.98, 16.54, 30.55], [2.99, 16.16, 30.47], [1.0, 0.11, 29.29]], "largest_force_eV_per_A": 0.044}, "notes_on_the_results": {"warnings": ["In the slab of BaTiO₃, the elements' potentials have shifted from the bulk's by amounts that differ by 0.49 eV, and their mean places its edges.", "BaTiO₃'s bare levels, and so the dipole, are those of its partly filled plane, and may be far from a real surface's. So may the line-up, where the crystals hardly bond.", "The comparison with measurements had no search of the whole zone, and took every spin–orbit shift from r²SCAN, so it doesn't test how the edges of SnS are found here."]}, "run_times": ["structure search with the learned potential PET-MAD and D3 (169 atoms): 306 s on 16 vCPUs (AMD EPYC).", "r²SCAN+rVV10 potentials and edges of a bulk crystal in our DFT code, 2 runs (5 to 8 atoms): 8 s each on 16 vCPUs (Intel Xeon).", "HSE06 band edges of a bulk crystal in our DFT code, 2 runs (5 to 8 atoms): 6 to 20 s each on 16 vCPUs (AMD EPYC, Intel Xeon).", "r²SCAN+rVV10 relaxation of a slab in our DFT code, 3 runs (64 to 169 atoms): 92 to 2,218 s each on 16 vCPUs (Intel Xeon).", "r²SCAN+rVV10 single point of a slab in our DFT code, 3 runs (64 to 169 atoms): 93 to 544 s each on 16 vCPUs (Intel Xeon).", "HSE06 band edges of SnS, at listed points and over the zone, in our DFT code (8 atoms): 13 s on 16 vCPUs (AMD EPYC).", "HSE06 band edges of BaTiO₃, at listed points and over the zone, in our DFT code (5 atoms): 9 s on 16 vCPUs (AMD EPYC)."]}